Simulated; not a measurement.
{"formula": "Ba2Al2O5", "space_group": "Imma", "property": "Bader charges", "method": {"name": "r²SCAN, with Bader's analysis of the density", "program": "our DFT code", "known_error": "In our tests on over 100 crystals, our DFT code's and VASP's mean charges of an element differed by 0.01 e in the median, and by about 0.3 e at most, in perchlorates, where our DFT code's match a calculation with all the electrons."}, "notes": ["Sites are numbered by element in the order of the structure's list, and are given only where an element's atoms differ by 0.05 e or more.", "A Bader charge is not an oxidation state: in a salt it's usually smaller, and in an alloy it also counts how the atoms share the space.", "Our own script averages the atoms' charges, and gives any maximum of the density on a bond between two like atoms of a non-metal or metalloid to those atoms.", "The remaining notes are on the crystal's structure and ground state.", "The gap in r²SCAN is typically 20 to 30% too narrow, by our tests."], "structure": {"cell": {"a": 5.687, "b": 14.811, "c": 5.812}, "sites": [["Ba", "8h", 0, 0.1184, 0.5072], ["Al", "4a", 0, 0, 0], ["Al", "4e", 0, 0.25, 0.0748], ["O", "4c", 0.25, 0.25, 0.25], ["O", "8g", 0.25, 0.0063, 0.25], ["O", "8h", 0, 0.1399, 0.9576]], "relaxed_in": "r²SCAN", "starting_structure": "a guess, made by putting other elements into a known structure and scaling its cell"}, "values": {"mean_charges_e": {"Ba": 1.53, "Al": 2.55, "O": -1.63}, "charges_of_unlike_sites_e": {"O1": -1.68, "O2": -1.6, "O3": -1.65}, "mean_basin_volumes_Å3": {"Ba": 21.4, "Al": 3.7, "O": 14.4}}, "ground_state": {"method": "r²SCAN", "program": "our DFT code", "energy_above_hull_meV_per_atom": 141, "magnetic_order": "none"}, "notes_on_the_results": {"notes": ["The remaining notes are on the crystal's structure and ground state.", "The crystal's relaxation began in space group Ima2 with 18 atoms in the primitive cell, and ended within 0.03 Å of the higher symmetry of space group Imma."]}, "run_times": {"this_property": ["Our DFT code, r²SCAN single point with Bader charges (18 atoms, 147 k-points): 16 s on 4 vCPUs (AMD EPYC)."]}}